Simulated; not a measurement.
{"formula": "MnFeNi6", "space_group": "P4/mmm", "property": "plasma frequency and Fermi velocity", "method": {"name": "r²SCAN", "program": "The DFT code and BoltzTraP2 26.3.1", "known_error": "In our tests on 28 metals, its plasma frequencies missed the measured ones by 13% in the median and were mostly too high, most of all in the magnets Fe and FeSn, at 1.7 and 2.6 times the measured."}, "notes": ["BoltzTraP2 interpolated the bands from 224 irreducible k-points. The sums over the Fermi surface are at 300 K, without spin–orbit coupling. The plasma frequency is Drude's, unscreened. All electrons are taken to have one mean free path λ, which isn't calculated. Correlations that make electrons heavier are left out.", "These are the figures of the magnetic order that is given, and can change much with that order.", "The remaining notes are on the crystal's structure and ground state.", "r²SCAN can give a metal moments that are too large, or that the real one lacks, and can choose the wrong order."], "structure": {"cell": {"a": 3.532, "c": 7.055}, "sites": [["Mn", "1a", 0, 0, 0], ["Fe", "1b", 0, 0, 0.5], ["Ni", "1c", 0.5, 0.5, 0], ["Ni", "1d", 0.5, 0.5, 0.5], ["Ni", "4i", 0, 0.5, 0.2549]], "relaxed_in": "r²SCAN", "starting_structure": "a guess, made by putting other elements into another crystal's structure, and relaxing or resizing it with learned potentials"}, "values": {"plasma_frequency_eV": 5.93, "rms_fermi_velocity_1e5_m_per_s": 5.9, "resistivity_times_mean_free_path_1e-16_ohm_m2": 10.3, "lowest_plasma_frequency_eV": 5.87, "highest_plasma_frequency_eV": 6.04, "resistivity_times_mean_free_path_along_best_axis_1e-16_ohm_m2": 10.2, "resistivity_times_mean_free_path_along_worst_axis_1e-16_ohm_m2": 10.3, "spin_polarisation_of_current_percent": 67}, "ground_state": {"method": "r²SCAN", "program": "dft", "energy_above_hull_meV_per_atom": 0, "magnetic_order": "ferromagnetic"}, "notes_on_the_results": {"notes": ["The plasma frequency is 5.87 eV in the ab plane and 6.04 along c, with a root mean square of 5.93.", "The resistivity times λ is 10.3 × 10⁻¹⁶ Ω m² in the ab plane and 10.2 along c, with a harmonic mean of 10.3.", "The mean plasma frequency is 5.42 eV for the majority spin and 2.41 eV for the minority spin, which add in squares. In these sums the two spins have 0.15 and 0.28 states per eV and atom, with root-mean-square velocities of 9.22 and 2.95 × 10⁵ m/s. With one relaxation time, the current's spin polarisation is 67%, in favour of the majority spin."]}, "run_times": {"this_property": ["r²SCAN single point with band energies, 3 runs (8 atoms, 968 k-points, spin-polarised): from 11 s (bands at 93 k-points) to 24 s (bands at 320 k-points) on 16 vCPUs (AMD EPYC), summing to 51 s.", "BoltzTraP2, band interpolation and Boltzmann transport, 2 runs (8 atoms, 15 bands): 40 s (224 irreducible k-points) and 43 s (93 irreducible k-points) on 4 vCPUs (AMD EPYC).", "Together these used 19 vCPU-minutes."]}}